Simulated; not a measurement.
{"property": "how strain changes a point defect's energies", "host": "θ-Al2O3", "formula": "Al2O3", "defect": "Hf on a site of Al paired with N on a site of O", "symbol": "Hf_Al–N_O", "method": "Plane-wave PAW DFT, in a supercell of 190 sites with one k-point away from Γ, Gaussian smearing of 0.01 eV and no symmetry, at 0 K and without vibrations, dispersion or spin–orbit coupling. Each charge starts from its own lowest site, structure and spin, which a search of many sites, rebonded shapes and random moves had found in r²SCAN and HSE06, without strain and with an older build. HSE06 relaxed the atoms to 0.005 eV/Å without strain, and to 0.01 at each strain of the series. DD-r²SCAN and r²SCAN each moved the atoms again, without strain. Each method has its own lattice and elastic constants, and its cutoff's middle is 510 eV in HSE06, 570 eV in DD-r²SCAN and 570 eV in r²SCAN. DD-r²SCAN is a dielectric-dependent global hybrid on r²SCAN, whose 33.2% of exact exchange is the inverse of r²SCAN's optical permittivity. Each relaxed cell was searched for lower electronic states, with an open shell's net spin held. A strained one starts from the unstrained structure and magnetic order, so another form may come lower under strain. Dipoles come from the stress less the perfect supercell's, averaged over the defect's own symmetry. Charged formation energies have Kumagai and Oba's correction, with r²SCAN's static permittivity and its slope in the strain. Their dipoles take the band edge's own slope, in place of the program's estimated offset.", "known_error": "Against measurements, and as a share of their mean size, HSE06 missed the volumes of 12 dopants in Si, Ge, GaAs and diamond by 20% on average, the pressure shifts of 16 levels in Si, Ge, GaAs and InP by 19%, and the traceless dipoles of 6 defects in Si and diamond by 26%, with every clear sign right. Most of those levels' shifts are largely the band's own. No other host was checked, and so no oxide or nitride.", "definitions": "Strain and stress are positive in tension. The conventional cell's a lies along x and its b in the plane of x and y, and tensors are listed as xx, yy, zz, yz, xz and xy. The elastic dipole is minus the formation energy's slope in the strain, with the atoms' chemical potentials fixed. The relaxation volume is that energy's slope in the pressure, where 1 Å³ is 6.24 meV/GPa. It's the crystal's change of volume at a fixed number of sites. An atom's listed neighbours are only its nearest, and may leave out bonds that are over about a tenth longer. A charged defect's values depend on where its electrons go, and have the Fermi level tied to the valence band's top unless they name the conduction band. Where a strain splits either edge, dipoles and slopes take its mean, while the series takes the highest valence state and the lowest conduction one. Under biaxial strain the crystal is a film on the named plane with a free face, and under uniaxial stress a bar along the named direction with free sides, both by linear elasticity. The values hold only for the printed form and its copies under the host's symmetry. Any form on an unlike site or along an unlike bond wasn't strained, though it can lie close in energy and have slopes of the other sign.", "notes": ["By the search it can also take the charge +1, +2 and +3, at which it wasn't strained.", "All the methods share a supercell and k-point that needn't have the host's symmetry. Where an unpaired electron has nearly equal orbitals to choose from, that can pick one or turn the dipole."], "host_crystal": {"space_group": "C2/m", "a_b_c_Å": {"HSE06": [11.802, 2.908, 5.615], "DD-r²SCAN": [11.706, 2.886, 5.578], "r²SCAN": [11.809, 2.91, 5.621]}, "β_in_HSE06_degrees": 104.1, "volume_per_atom_Å3": {"HSE06": 9.35, "DD-r²SCAN": 9.14, "r²SCAN": 9.37}, "bulk_modulus_GPa": {"HSE06": 203, "DD-r²SCAN": 219, "r²SCAN": 203}, "elastic_constants_in_HSE06_GPa": {"C11": 295, "C12": 123, "C13": 148, "C15": -30, "C22": 427, "C23": 72, "C25": 16, "C33": 443, "C35": 16, "C44": 81, "C46": 23, "C55": 112, "C66": 132}, "band_gap_eV": {"HSE06": 6.6, "DD-r²SCAN": 8.9, "r²SCAN": 5.57}, "gap_under_pressure_meV_per_GPa": {"HSE06": 45.4, "DD-r²SCAN": 45.2, "r²SCAN": 44.9}, "dipole_to_add_per_unit_charge_for_the_conduction_band_in_HSE06_eV": [8.7, 9.1, 10.5, 0.0, -1.7, 0.0]}, "states": [{"charge": 0, "net_spin_μB": 0, "structure_in_HSE06": {"point_group_within_0.1_Å": "m", "in_words": "One Hf has 1 N at 2.01 Å and 5 O at 2.02 to 2.17 Å, and lies on a site of Al, which in the perfect crystal has 6 neighbours at a mean 1.92 Å. One N has 3 Al at 1.81 to 1.95 Å and 1 Hf at 2.01 Å, and lies on a site of O, which in the perfect crystal has 4 neighbours at a mean 1.93 Å.", "nearest_atoms_Å": ["Hf 0.93 0.00 0.39", "N -0.93 0.00 -0.39", "Al -2.20 0.00 0.90", "Al -0.71 -1.44 -1.69", "Al -0.72 1.44 -1.69", "O 0.69 -1.63 1.55", "O 0.69 1.64 1.54", "O 3.01 0.00 0.67", "O 1.19 1.56 -1.08", "O 1.20 -1.57 -1.08"]}, "Bader_charges_and_volumes_in_HSE06": "Hf +2.70 e and 9.5 Å³; N -2.22 e and 14.4 Å³; the perfect host's Al +2.58 e and 3.3 Å³; the perfect host's O -1.72 e and 13.4 Å³", "elastic_dipole_eV": {"HSE06": [16.8, 18.0, 14.6, 0.0, 0.9, 0.0], "DD-r²SCAN": [17.9, 19.6, 15.7, 0.0, 1.0, 0.0], "r²SCAN": [16.5, 17.9, 14.2, 0.0, 0.9, 0.0]}, "relaxation_volume_Å3": {"HSE06": 13.1, "DD-r²SCAN": 13.1, "r²SCAN": 12.9}, "slopes_of_the_formation_energy": {"meV_per_%_of_biaxial_strain": {"(0 0 1)": {"HSE06": -276, "DD-r²SCAN": -298, "r²SCAN": -276}}, "meV_per_%_of_strain_under_uniaxial_stress": {"[1 0 0]": {"HSE06": -81, "DD-r²SCAN": -86, "r²SCAN": -80}}}}, {"charge": -1, "net_spin_μB": 1, "structure_in_HSE06": {"point_group_within_0.04_Å": "m", "in_words": "One Hf has 1 N at 2.02 Å, 3 O at 2.05 to 2.11 Å and 2 O at 2.29 Å, and lies 0.29 Å from a site of Al, which in the perfect crystal has 6 neighbours at a mean 1.92 Å. One N has 3 Al at 1.80 to 1.95 Å and 1 Hf at 2.02 Å, and lies on a site of O, which in the perfect crystal has 4 neighbours at a mean 1.93 Å. The host's other largest moves are O by 0.36 Å and O by 0.35 Å. The largest moments, in μB, are 0.39 on Hf.", "nearest_atoms_Å": ["Hf 0.90 0.00 0.46", "N -0.90 0.00 -0.46", "Al -2.19 0.00 0.80", "Al -0.65 -1.44 -1.75", "Al -0.66 1.43 -1.76", "O 0.71 -1.80 1.41", "O 0.71 1.80 1.41", "O 3.01 0.00 0.60", "O 1.21 -1.59 -1.16", "O 1.21 1.59 -1.16"]}, "Bader_charges_and_volumes_in_HSE06": "Hf +2.26 e and 11.7 Å³; N -2.24 e and 14.5 Å³", "elastic_dipole_eV": {"HSE06": [19.5, 20.9, 13.6, 0.0, 0.5, 0.0], "DD-r²SCAN": [20.7, 22.6, 14.4, 0.0, 0.6, 0.0], "r²SCAN": [19.5, 20.7, 13.2, 0.0, 0.7, 0.0]}, "relaxation_volume_Å3": {"HSE06": 14.5, "DD-r²SCAN": 14.4, "r²SCAN": 14.4}, "relaxation_volume_with_the_Fermi_level_at_the_conduction_band_Å3": {"HSE06": 7.2, "DD-r²SCAN": 7.1, "r²SCAN": 7.2}, "slopes_of_the_formation_energy": {"meV_per_%_of_biaxial_strain": {"(0 0 1)": {"HSE06": -337, "DD-r²SCAN": -361, "r²SCAN": -338}}, "meV_per_%_of_strain_under_uniaxial_stress": {"[1 0 0]": {"HSE06": -103, "DD-r²SCAN": -110, "r²SCAN": -105}}}}, {"charge": -2, "net_spin_μB": 0, "structure_in_HSE06": {"point_group_within_0.1_Å": "m", "in_words": "One Hf has 1 N at 2.05 Å, 3 O at 2.06 to 2.12 Å, 2 O at 2.36 to 2.37 Å and 2 Al at 2.78 Å, and lies 0.37 Å from a site of Al, which in the perfect crystal has 6 neighbours at a mean 1.92 Å. One N has 3 Al at 1.80 to 1.95 Å and 1 Hf at 2.05 Å, and lies on a site of O, which in the perfect crystal has 4 neighbours at a mean 1.93 Å. The host's other largest moves are O by 0.42 Å, O by 0.41 Å and O by 0.34 Å.", "nearest_atoms_Å": ["Hf 0.90 0.00 0.50", "N -0.90 0.00 -0.49", "Al -2.19 -0.01 0.76", "Al -0.63 -1.43 -1.79", "Al -0.64 1.43 -1.79", "O 0.68 -1.86 1.33", "O 0.67 1.87 1.33", "O 3.01 0.00 0.57", "O 1.22 -1.61 -1.21", "O 1.22 1.61 -1.21", "Al 1.11 -1.26 2.96", "Al 1.11 1.27 2.96", "O 2.26 0.01 3.59"]}, "elastic_dipole_eV": {"HSE06": [23.2, 20.9, 17.2, 0.0, 0.8, 0.0], "DD-r²SCAN": [24.4, 22.1, 18.2, 0.0, 1.1, 0.0], "r²SCAN": [23.5, 21.1, 16.8, 0.0, 1.1, 0.0]}, "relaxation_volume_Å3": {"HSE06": 16.5, "DD-r²SCAN": 16.2, "r²SCAN": 16.6}, "relaxation_volume_with_the_Fermi_level_at_the_conduction_band_Å3": {"HSE06": 1.9, "DD-r²SCAN": 1.7, "r²SCAN": 2.2}, "slopes_of_the_formation_energy": {"meV_per_%_of_biaxial_strain": {"(0 0 1)": {"HSE06": -356, "DD-r²SCAN": -374, "r²SCAN": -364}}, "meV_per_%_of_strain_under_uniaxial_stress": {"[1 0 0]": {"HSE06": -130, "DD-r²SCAN": -137, "r²SCAN": -134}}}}], "levels": [{"transition": "(0/-1)", "above_the_valence_band_eV": {"HSE06": 6.17, "DD-r²SCAN": 7.41, "r²SCAN": 5.26}, "growth_of_its_distance_from_the_valence_band_meV_per_GPa": {"HSE06": 9, "DD-r²SCAN": 8, "r²SCAN": 9}, "growth_of_its_distance_from_the_conduction_band_meV_per_GPa": {"HSE06": 37, "DD-r²SCAN": 37, "r²SCAN": 36}}, {"transition": "(-1/-2)", "above_the_valence_band_eV": {"HSE06": 6.29, "DD-r²SCAN": 7.71, "r²SCAN": 5.51}, "growth_of_its_distance_from_the_valence_band_meV_per_GPa": {"HSE06": 12, "DD-r²SCAN": 11, "r²SCAN": 14}, "growth_of_its_distance_from_the_conduction_band_meV_per_GPa": {"HSE06": 33, "DD-r²SCAN": 34, "r²SCAN": 31}}], "agreement_of_the_methods": "Each of the defect's volumes and slopes has 3 methods. Of the 15 that aren't close to zero, they agree on every sign, and their range is a median 6% of the largest size. They agree on the order of the charges' volumes.", "series_in_HSE06": {"hydrostatic_pressure": {"volume_change_%": [-1.5, 0.0, 1.5], "pressure_GPa": [3.14, 0.0, -2.96], "band_gap_eV": [6.74, 6.601, 6.464], "charge_0": {"change_in_formation_energy_meV": [252, 0, -246], "mean_distance_from_Hf_to_its_1_nearest_N_Å": [2.002, 2.007, 2.013], "mean_distance_from_N_to_its_3_nearest_Al_Å": [1.895, 1.904, 1.913]}, "charge_-1": {"change_in_formation_energy_meV": [280, 0, -273], "mean_distance_from_Hf_to_its_1_nearest_N_Å": [2.018, 2.023, 2.029], "mean_distance_from_N_to_its_3_nearest_Al_Å": [1.892, 1.901, 1.91]}, "charge_-2": {"change_in_formation_energy_meV": [315, 0, -311], "mean_distance_from_Hf_to_its_1_nearest_N_Å": [2.041, 2.046, 2.051], "mean_distance_from_N_to_its_3_nearest_Al_Å": [1.889, 1.898, 1.908]}, "(0/-1)_above_the_valence_band_eV": [6.194, 6.166, 6.139], "(-1/-2)_above_the_valence_band_eV": [6.322, 6.287, 6.249]}, "biaxial_strain_on_(0 0 1)": {"strain_%": [-2.0, -1.0, 0.0, 1.0, 2.0], "stress_GPa": [-8.42, -4.26, 0.0, 4.25, 8.42], "volume_change_per_unit_strain": 1.5, "band_gap_eV": [6.832, 6.719, 6.601, 6.475, 6.341], "rise_of_the_valence_top_beyond_its_mean_slope_meV": [-4, 0, 0, 0, -1], "charge_0": {"change_in_formation_energy_meV": [563, 279, 0, -273, -538], "mean_distance_from_Hf_to_its_1_nearest_N_Å": [2.006, 2.005, 2.007, 2.011, 2.016], "mean_distance_from_N_to_its_3_nearest_Al_Å": [1.885, 1.895, 1.904, 1.913, 1.922]}, "charge_-1": {"change_in_formation_energy_meV": [685, 339, 0, -334, -663], "mean_distance_from_Hf_to_its_1_nearest_N_Å": [2.018, 2.02, 2.023, 2.028, 2.034], "mean_distance_from_N_to_its_3_nearest_Al_Å": [1.884, 1.893, 1.901, 1.909, 1.917]}, "charge_-2": {"change_in_formation_energy_meV": [715, 356, 0, -355, -707], "mean_distance_from_Hf_to_its_1_nearest_N_Å": [2.043, 2.044, 2.046, 2.05, 2.053], "mean_distance_from_N_to_its_3_nearest_Al_Å": [1.88, 1.889, 1.898, 1.907, 1.916]}, "(0/-1)_above_the_valence_band_eV": [6.288, 6.226, 6.166, 6.105, 6.042], "(-1/-2)_above_the_valence_band_eV": [6.317, 6.304, 6.287, 6.266, 6.242]}, "uniaxial_stress_along_[1 0 0]": {"strain_%": [-1.0, 0.0, 1.0], "stress_GPa": [-2.06, 0.0, 2.1], "volume_change_per_unit_strain": 0.44, "band_gap_eV": [6.627, 6.601, 6.574], "charge_0": {"change_in_formation_energy_meV": [81, 0, -81], "mean_distance_from_Hf_to_its_1_nearest_N_Å": [2.005, 2.007, 2.011], "mean_distance_from_N_to_its_3_nearest_Al_Å": [1.903, 1.904, 1.905]}, "charge_-1": {"change_in_formation_energy_meV": [105, 0, -103], "mean_distance_from_Hf_to_its_1_nearest_N_Å": [2.02, 2.023, 2.027], "mean_distance_from_N_to_its_3_nearest_Al_Å": [1.9, 1.901, 1.902]}, "charge_-2": {"change_in_formation_energy_meV": [133, 0, -130], "mean_distance_from_Hf_to_its_1_nearest_N_Å": [2.042, 2.046, 2.051], "mean_distance_from_N_to_its_3_nearest_Al_Å": [1.898, 1.898, 1.899]}, "(0/-1)_above_the_valence_band_eV": [6.19, 6.166, 6.145], "(-1/-2)_above_the_valence_band_eV": [6.315, 6.287, 6.26]}}, "run_times": ["HSE06 relaxation and search for lower states of the perfect supercell, in the DFT code (190 atoms): 25 s on one H200.", "HSE06 relaxation and search for lower states, in the DFT code, 3 runs (190 atoms): 29 to 38 s each on one H100.", "HSE06 relaxations and searches for lower states under strain of the perfect supercell, in the DFT code, 3 runs (190 atoms): 43 to 73 s each on one H200.", "HSE06 relaxations and searches for lower states under strain, in the DFT code, 3 runs (190 atoms): 184 to 199 s each on one H100.", "DD-r²SCAN relaxation and search for lower states of the perfect supercell, in the DFT code (190 atoms): 34 s on one H200.", "DD-r²SCAN relaxation and search for lower states, in the DFT code, 3 runs (190 atoms): 44 to 47 s each on one H100.", "r²SCAN relaxation and search for lower states of the perfect supercell, in the DFT code (190 atoms): 121 s on 8 vCPUs (AMD EPYC).", "r²SCAN relaxation and search for lower states, in the DFT code, 3 runs (190 atoms): 201 to 394 s each on 8 vCPUs (AMD EPYC 9755)."]}